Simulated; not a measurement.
{"material": "P-4m2 AlInP₂(100) [zincblende (110)] on Fdd2 Au₂O₃(110)", "family": "junctions of semiconductors and insulators", "design": {"substrate": "Au2O3", "film": "AlInP2", "fit": 1}, "method": "One abrupt interface between two stoichiometric slabs in vacuum, at 0 K, with the film strained to the substrate. Indices are on the axes of each space group's standard setting. Each crystal was relaxed beforehand in r²SCAN+rVV10 in VASP. The learned potential PET-MAD ranked its faces and endings, and with D3 chose the arrangement, and but for magnetic metals and some other magnets set the film's thinning and inner displacements and each slab's far face, which DFT holds as they are. r²SCAN+rVV10 in our DFT code (PAW, 480 eV, dipole correction) relaxed up to 6 Å on each side of the interface, and the same atoms of each slab alone, for up to three pairs of endings. The values are those of the pair with the highest work of separation less the cost of its two cuts, which is the potential's less what the bare slabs gain in DFT. That pair's bare substrate is then looked up in a table, made once beforehand, of the slabs that this library's calculations relaxed for the same cut of that face. The lowest in the same cell and on the same k-mesh is taken, unless one on another mesh, or in a smaller cell that tiles this one, is clearly lower. Any with more paired anions is passed over. The table's slab is run as it stands, in this cell and on this k-mesh, and here it's 0.42 J/m² lower than the search's own. So the work of separation, the substrate's bare levels and the dipole are that slab's. The bare film is the search's own, and may not be its lowest. The field that carries the joined cell's band edges to the interface is still fitted with the search's own slab. Band edges are those of the unstrained bulk crystals in HSE06, plus any spin–orbit shift, lined up by the atoms' potentials in each slab's middle, and followed to the interface along any field there. The spin–orbit shifts of Au₂O₃ and AlInP₂ are from r²SCAN in VASP.", "check_against_measurements": {"summary": "The valence offsets were compared with published measurements on 103 pairs, whatever face was measured, and the conduction offsets on 40, many of them derived from measured gaps. They were 0.91 and 0.93 eV off (root mean square). Half of the valence offsets were within 0.38 eV, but 19 missed by over 1 eV, and the worst by 3.9 eV. Sorted afterwards, those with a face that is said to be made neutral by a partly filled plane, or with a warning of a field, did no better than predicting no change, and those with a gap of over 6 eV were about 1.2 eV off. The work and the dipole are unchecked. About a fifth of the library was added after this comparison: most of its magnets, ordered alloys and semimetals, every crystal of over 24 atoms, and those with Pr, Nd or a noble gas.", "properties": {"valence offset": {"bar": "missed, with a mean error in a change of 0.92 eV, against a bar of 0.35 and 1.76 for predicting no change", "least_change_taken_as_resolved": "0.95 eV"}, "conduction offset": {"bar": "missed, with a mean error in a change of 0.70 eV, against a bar of 0.35 and 1.42 for predicting no change", "least_change_taken_as_resolved": "0.95 eV"}}}, "known_limit": "Our DFT code often warns that a k-mesh, which is shifted off Γ, lacks the crystal's symmetry. For 107 bulk crystals with that warning, the HSE06 gaps were within 0.1 eV of VASP's. Its effect on the slabs is untested.", "warnings": ["Under this face, AlInP₂'s ordered cell has planes with unlike shares of In and Al, where a random alloy's are alike. So its bare levels and the values belong to this ordering and ending, and needn't be the alloy's.", "AlInP₂ is a small ordered cell, which stands for a crystal whose mixed atoms are usually disordered. Its gap and band edges may differ from a random one's by a few tenths of an eV.", "Nothing tests how far the two crystals would react in time, or whether this interface could be grown. Other faces, endings or oxygen contents can give very different values."], "caution": "Some of these results are doubtful; see the notes after them.", "substrate": {"formula": "Au2O3", "space_group": "Fdd2", "lattice_lengths_A": [10.542, 12.862, 3.847], "face": "(110)", "cells_in_the_ending": 1, "outer_planes_before_relaxing": "O, Au at 0.7 Å, AuO₂ at 1.4 Å, AuO₂ at 2.7 Å (the cut goes through a plane of O₂, and leaves it partly filled, with O)", "on_the_relaxed_bare_face": "each element's outermost atom lies at a depth of 0.0 Å for O and 0.4 Å for Au", "hse06_gap_eV": 2.47, "r2scan_rvv10_gap_without_spin_orbit_coupling_eV": 1.28, "spin_orbit_coupling_included": true, "bare_ionisation_energy_eV": 7.62, "bare_electron_affinity_eV": 5.15}, "film": {"formula": "AlInP2", "space_group": "P-4m2", "lattice_lengths_A": [4.0, 4.0, 5.688], "face": "(100)", "cells_in_the_ending": 1, "outer_planes_before_relaxing": "AlP, InP at 2.0 Å", "on_the_relaxed_bare_face": "each element's outermost atom lies at a depth of 0.0 Å for P, 0.7 Å for Al and 2.2 Å for In", "note": "The lattice lengths are the unstrained crystal's, and the bare levels the strained film's.", "hse06_gap_eV": 2.19, "r2scan_rvv10_gap_without_spin_orbit_coupling_eV": 1.84, "spin_orbit_coupling_included": true, "bare_ionisation_energy_eV": 5.82, "bare_electron_affinity_eV": 3.64}, "fit": "3 cells of AlInP₂(100) on 2 of Au₂O₃(110), with [010] along [001], in 64.0 Å² and 180 atoms; the film is strained by −2.5% and −3.8% in the plane and +2.3% along its normal", "values": {"valence_offset_eV": 0.09, "conduction_offset_eV": -0.19, "work_of_separation_J_per_m2": 3.3, "shortest_distance_across_A": 1.6, "interface_dipole_eV": -1.71, "alignment": "between types I and II, as the two valence edges are nearly level"}, "standard_errors": {}, "definitions": {"valence_offset_eV": "The film's valence edge less the substrate's.", "conduction_offset_eV": "The film's conduction edge less the substrate's.", "work_of_separation_J_per_m2": "The energy to part the interface into two relaxed slabs, with the film still strained.", "shortest_distance_across_A": "The shortest distance between an atom of the substrate and one of the film.", "interface_dipole_eV": "How far joining raises the film's levels against the substrate's, from where a common vacuum level puts them."}, "search": ["the learned potential PET-MAD, with D3's dispersion, relaxed 32 placings of 2 pairs of endings, and has a work of separation of 3.72 J/m² for this one, against its own bare slabs", "Au₂O₃ ends, before relaxing and in one cell of its face, in O, Au at 0.7 Å, AuO₂ at 1.4 Å, AuO₂ at 2.7 Å (the cut goes through a plane of O₂, and leaves it partly filled, with O)", "AlInP₂ ends, before relaxing and in one cell of its face, in AlP, InP at 2.0 Å", "AlInP₂'s indices are on its ordered cell's axes, and its (100) is the (110) face of its parent zincblende"], "other_endings": ["with AlInP₂ ending in InP, AlP at 2.0 Å, the search's own cells rank 0.40 J/m² behind in the same DFT, and that pair was taken no further"], "bonding": "shortest distance across 1.60 Å (P–O, the film's atom first); contacts within 1.17 times their covalent radii and 0.7 Å of both atoms' shortest: P–O 3.1 per nm² at 1.60–1.65 Å, Al–O 4.7 per nm² at 1.73–1.75 Å, P–Au 1.6 per nm² at 2.25 Å, Al–Au 3.1 per nm² at 2.35–2.51 Å", "structure": {"cell_A": [[3.847, 0.0, 0.0], [0.0, 16.63, 0.0], [0.0, 0.0, 57.6]], "symbols": "O Au O Au O O Au O Au O O Au O Au O O Au O Au O O Au O Au O O Au O Au O O Au O Au O O Au O Au O O Au O Au O O Au O Au O O Au O Au O O Au O Au O O Au O Au O O Au O Au O O Au O Au O O Au O Au O O Au O Au O O Au O Au O O Au O Au O O Au O Au O O Au O Au O O Au O Au O O Au O Au O O Au O Au O In P Al P In P Al P In P Al P In P Al P In P Al P In P Al P In P Al P In P Al P In P Al P In P Al P In P Al P In P Al P In P Al P In P Al P In P Al P", "substrate_atoms": 120, "positions_from_the_learned_potential_A": [[0.17, 3.61, 6.8], [0.32, 5.36, 7.7], [3.36, 1.01, 7.94], [2.75, 2.86, 8.12], [2.24, 5.01, 8.16], [0.48, 6.81, 9.18], [0.86, 0.48, 9.31], [1.38, 2.39, 9.57], [1.89, 5.62, 10.12], [2.16, 0.02, 10.75], [3.13, 4.24, 10.76], [1.9, 2.88, 11.48], [1.44, 6.02, 12.02], [0.94, 7.96, 12.24], [0.48, 1.62, 12.3], [2.41, 3.5, 13.34], [2.86, 5.48, 13.4], [3.37, 7.42, 13.64], [3.83, 2.24, 14.15], [0.26, 5.05, 14.86], [1.22, 0.89, 14.86], [3.83, 7.87, 15.57], [3.37, 2.68, 16.08], [2.86, 4.62, 16.31], [2.41, 6.6, 16.37], [0.48, 0.16, 17.42], [0.94, 2.14, 17.48], [1.44, 4.08, 17.71], [1.9, 7.21, 18.22], [2.18, 1.71, 18.93], [3.15, 5.87, 18.93], [1.9, 4.52, 19.64], [1.44, 7.66, 20.15], [0.94, 1.28, 20.39], [0.48, 3.26, 20.45], [2.41, 5.14, 21.49], [2.86, 7.12, 21.55], [3.37, 0.74, 21.79], [3.83, 3.87, 22.3], [0.26, 6.68, 23.01], [1.22, 2.53, 23.01], [3.83, 1.18, 23.72], [3.37, 4.32, 24.23], [2.86, 6.25, 24.47], [2.41, 8.23, 24.53], [0.48, 1.81, 25.54], [0.96, 3.78, 25.61], [1.48, 5.72, 25.91], [1.87, 0.51, 26.34], [2.28, 3.3, 26.96], [3.14, 7.59, 27.16], [2.04, 6.12, 27.84], [1.36, 0.93, 28.18], [1.13, 2.83, 28.46], [0.73, 4.76, 28.65], [2.7, 6.64, 29.72], [3.05, 0.35, 29.89], [0.07, 2.2, 30.08], [0.24, 5.39, 30.57], [1.3, 4.09, 31.75], [0.17, 11.93, 6.8], [0.32, 13.68, 7.7], [3.36, 9.33, 7.94], [2.75, 11.18, 8.12], [2.24, 13.33, 8.16], [0.48, 15.13, 9.18], [0.86, 8.8, 9.31], [1.38, 10.7, 9.57], [1.89, 13.93, 10.12], [2.16, 8.34, 10.75], [3.13, 12.55, 10.76], [1.9, 11.19, 11.48], [1.44, 14.34, 12.02], [0.94, 16.27, 12.24], [0.48, 9.94, 12.3], [2.41, 11.82, 13.34], [2.86, 13.8, 13.4], [3.37, 15.73, 13.64], [3.83, 10.55, 14.15], [0.26, 13.37, 14.86], [1.22, 9.21, 14.86], [3.83, 16.18, 15.57], [3.37, 11.0, 16.08], [2.86, 12.93, 16.31], [2.41, 14.91, 16.37], [0.48, 8.48, 17.42], [0.94, 10.46, 17.48], [1.44, 12.39, 17.71], [1.9, 15.52, 18.22], [2.18, 10.02, 18.93], [3.15, 14.18, 18.93], [1.9, 12.84, 19.64], [1.44, 15.97, 20.15], [0.94, 9.59, 20.39], [0.48, 11.57, 20.45], [2.41, 13.45, 21.49], [2.86, 15.43, 21.55], [3.37, 9.05, 21.79], [3.83, 12.18, 22.3], [0.26, 15.0, 23.01], [1.22, 10.84, 23.01], [3.83, 9.5, 23.72], [3.37, 12.63, 24.23], [2.86, 14.56, 24.47], [2.41, 16.54, 24.53], [0.43, 10.11, 25.57], [0.91, 12.07, 25.64], [1.45, 14.0, 25.88], [1.83, 8.85, 26.42], [2.15, 11.61, 27.09], [3.1, 15.81, 27.1], [1.82, 14.5, 27.8], [1.31, 9.33, 28.32], [0.96, 11.27, 28.59], [0.5, 13.21, 28.6], [2.07, 15.2, 29.71], [3.01, 8.65, 30.06], [3.6, 10.68, 30.45], [3.47, 14.05, 30.52], [0.82, 12.64, 31.51], [0.4, 15.49, 50.2], [2.32, 3.01, 50.8], [2.32, 2.03, 48.64], [0.4, 0.71, 48.56], [0.4, 15.89, 46.5], [2.32, 3.21, 46.56], [2.32, 2.05, 44.49], [0.4, 0.74, 44.5], [0.39, 15.91, 42.45], [2.32, 3.24, 42.45], [2.32, 2.05, 40.4], [0.4, 0.74, 40.4], [0.39, 15.91, 38.36], [2.32, 3.24, 38.36], [2.43, 1.98, 36.43], [0.49, 0.68, 36.31], [3.77, 16.16, 34.11], [2.67, 3.14, 34.44], [0.88, 2.41, 31.59], [2.84, 1.61, 32.83], [0.4, 4.4, 50.2], [2.32, 8.56, 50.8], [2.32, 7.57, 48.64], [0.4, 6.25, 48.56], [0.4, 4.8, 46.5], [2.32, 8.76, 46.56], [2.32, 7.59, 44.49], [0.4, 6.28, 44.5], [0.39, 4.82, 42.45], [2.32, 8.78, 42.45], [2.32, 7.59, 40.4], [0.4, 6.28, 40.4], [0.39, 4.82, 38.36], [2.32, 8.78, 38.36], [2.38, 7.52, 36.33], [0.47, 6.19, 36.25], [0.76, 4.72, 34.07], [2.36, 8.88, 34.38], [2.15, 7.84, 32.26], [0.21, 6.59, 32.49], [0.4, 9.95, 50.2], [2.32, 14.1, 50.8], [2.32, 13.11, 48.64], [0.4, 11.8, 48.56], [0.4, 10.34, 46.5], [2.32, 14.3, 46.56], [2.32, 13.13, 44.49], [0.4, 11.82, 44.5], [0.39, 10.37, 42.45], [2.32, 14.33, 42.45], [2.32, 13.13, 40.4], [0.4, 11.82, 40.4], [0.39, 10.37, 38.36], [2.32, 14.33, 38.36], [2.15, 13.2, 36.3], [0.25, 11.87, 36.27], [0.46, 10.42, 34.21], [1.9, 14.49, 34.28], [2.23, 13.24, 32.37], [3.66, 11.38, 31.88]], "relaxed_positions_A": [[0.17, 3.61, 6.8], [0.32, 5.36, 7.7], [3.36, 1.01, 7.94], [2.75, 2.86, 8.12], [2.24, 5.01, 8.16], [0.48, 6.81, 9.18], [0.86, 0.48, 9.31], [1.38, 2.39, 9.57], [1.89, 5.62, 10.12], [2.16, 0.02, 10.75], [3.13, 4.24, 10.76], [1.9, 2.88, 11.48], [1.44, 6.02, 12.02], [0.94, 7.96, 12.24], [0.48, 1.62, 12.3], [2.41, 3.5, 13.34], [2.86, 5.48, 13.4], [3.37, 7.42, 13.64], [3.83, 2.24, 14.15], [0.26, 5.05, 14.86], [1.22, 0.89, 14.86], [3.83, 7.87, 15.57], [3.37, 2.68, 16.08], [2.86, 4.62, 16.31], [2.41, 6.6, 16.37], [0.48, 0.16, 17.42], [0.94, 2.14, 17.48], [1.44, 4.08, 17.71], [1.9, 7.21, 18.22], [2.18, 1.71, 18.93], [3.15, 5.87, 18.93], [1.9, 4.52, 19.64], [1.44, 7.66, 20.15], [0.94, 1.28, 20.39], [0.48, 3.26, 20.45], [2.41, 5.14, 21.49], [2.86, 7.12, 21.55], [3.37, 0.74, 21.79], [3.83, 3.87, 22.3], [0.26, 6.68, 23.01], [1.22, 2.53, 23.01], [3.83, 1.18, 23.72], [3.37, 4.32, 24.23], [2.86, 6.25, 24.47], [2.41, 8.23, 24.53], [0.48, 1.81, 25.54], [0.97, 3.79, 25.6], [1.48, 5.73, 25.92], [1.86, 0.51, 26.34], [2.27, 3.32, 26.96], [3.13, 7.6, 27.15], [2.06, 6.12, 27.84], [1.33, 0.92, 28.17], [1.11, 2.82, 28.44], [0.73, 4.76, 28.63], [2.74, 6.66, 29.72], [3.04, 0.35, 29.87], [0.02, 2.21, 30.04], [0.29, 5.39, 30.54], [1.34, 4.07, 31.67], [0.17, 11.93, 6.8], [0.32, 13.68, 7.7], [3.36, 9.33, 7.94], [2.75, 11.18, 8.12], [2.24, 13.33, 8.16], [0.48, 15.13, 9.18], [0.86, 8.8, 9.31], [1.38, 10.7, 9.57], [1.89, 13.93, 10.12], [2.16, 8.34, 10.75], [3.13, 12.55, 10.76], [1.9, 11.19, 11.48], [1.44, 14.34, 12.02], [0.94, 16.27, 12.24], [0.48, 9.94, 12.3], [2.41, 11.82, 13.34], [2.86, 13.8, 13.4], [3.37, 15.73, 13.64], [3.83, 10.55, 14.15], [0.26, 13.37, 14.86], [1.22, 9.21, 14.86], [3.83, 16.18, 15.57], [3.37, 11.0, 16.08], [2.86, 12.93, 16.31], [2.41, 14.91, 16.37], [0.48, 8.48, 17.42], [0.94, 10.46, 17.48], [1.44, 12.39, 17.71], [1.9, 15.52, 18.22], [2.18, 10.02, 18.93], [3.15, 14.18, 18.93], [1.9, 12.84, 19.64], [1.44, 15.97, 20.15], [0.94, 9.59, 20.39], [0.48, 11.57, 20.45], [2.41, 13.45, 21.49], [2.86, 15.43, 21.55], [3.37, 9.05, 21.79], [3.83, 12.18, 22.3], [0.26, 15.0, 23.01], [1.22, 10.84, 23.01], [3.83, 9.5, 23.72], [3.37, 12.63, 24.23], [2.86, 14.56, 24.47], [2.41, 16.54, 24.53], [0.42, 10.11, 25.57], [0.91, 12.07, 25.64], [1.46, 13.99, 25.87], [1.81, 8.84, 26.41], [2.12, 11.59, 27.1], [3.08, 15.82, 27.1], [1.83, 14.48, 27.79], [1.28, 9.29, 28.34], [0.94, 11.24, 28.59], [0.53, 13.19, 28.62], [2.07, 15.19, 29.7], [3.08, 8.63, 30.04], [3.59, 10.63, 30.49], [3.46, 14.04, 30.48], [0.79, 12.63, 31.49], [0.4, 15.49, 50.2], [2.32, 3.01, 50.8], [2.33, 2.02, 48.64], [0.4, 0.71, 48.56], [0.4, 15.88, 46.5], [2.32, 3.21, 46.55], [2.32, 2.04, 44.49], [0.4, 0.73, 44.49], [0.4, 15.91, 42.44], [2.32, 3.24, 42.44], [2.32, 2.04, 40.4], [0.4, 0.73, 40.4], [0.4, 15.91, 38.35], [2.32, 3.24, 38.35], [2.43, 1.98, 36.41], [0.49, 0.66, 36.28], [3.79, 16.16, 34.06], [2.69, 3.13, 34.41], [0.88, 2.39, 31.53], [2.84, 1.59, 32.78], [0.4, 4.4, 50.2], [2.32, 8.56, 50.8], [2.33, 7.57, 48.64], [0.4, 6.25, 48.56], [0.4, 4.8, 46.5], [2.32, 8.75, 46.55], [2.32, 7.59, 44.49], [0.4, 6.28, 44.49], [0.4, 4.82, 42.44], [2.32, 8.78, 42.44], [2.32, 7.59, 40.4], [0.4, 6.28, 40.4], [0.4, 4.82, 38.35], [2.32, 8.78, 38.35], [2.38, 7.5, 36.33], [0.47, 6.17, 36.24], [0.77, 4.69, 34.08], [2.37, 8.84, 34.35], [2.22, 7.79, 32.24], [0.27, 6.54, 32.48], [0.4, 9.94, 50.2], [2.32, 14.1, 50.8], [2.33, 13.11, 48.64], [0.4, 11.79, 48.56], [0.4, 10.34, 46.5], [2.32, 14.3, 46.55], [2.32, 13.13, 44.49], [0.4, 11.82, 44.49], [0.4, 10.36, 42.44], [2.32, 14.32, 42.44], [2.32, 13.13, 40.4], [0.4, 11.82, 40.4], [0.4, 10.36, 38.35], [2.32, 14.32, 38.35], [2.16, 13.19, 36.29], [0.25, 11.86, 36.25], [0.48, 10.37, 34.21], [1.92, 14.47, 34.27], [2.19, 13.3, 32.31], [3.64, 11.39, 31.9]], "largest_force_eV_per_A": 0.052}, "notes_on_the_results": {"warnings": ["Alone, the slab of Au₂O₃ has states deep in its gap, as a face that isn't fully reconstructed does. Its bare levels, the dipole and the work may therefore be far from a real surface's, and so may the line-up where the crystals hardly bond.", "The joined cell has rearranged, moving an atom of P in AlInP₂ by 1.7 Å, and another search could end elsewhere.", "Alone, the slab of Au₂O₃ has rearranged, moving an atom of O by 3.1 Å. Its bare levels are that slab's, and the work is measured against it.", "The method joins the film to the table's slab again only where under 0.5 J/m² of work is left, so this joined cell is the search's own, and may not be the lowest. A lower one would have a higher work, and could have another line-up and dipole.", "The comparison with measurements had each search's own bare slabs and joined cell, so it doesn't test a work that is found this way."]}, "run_times": ["structure search with the learned potential PET-MAD and D3 (180 atoms): 685 s on 16 vCPUs (AMD EPYC).", "r²SCAN+rVV10 potentials and edges of a bulk crystal in our DFT code, 2 runs (4 to 10 atoms): 5 to 10 s each on 16 vCPUs (AMD EPYC).", "HSE06 band edges of a bulk crystal in our DFT code, 2 runs (4 to 10 atoms): 7 to 13 s each on 16 vCPUs (AMD EPYC).", "r²SCAN+rVV10 relaxation of a slab in our DFT code, 6 runs (60 to 180 atoms): 38 to 779 s each on 16 vCPUs (AMD EPYC, Intel Xeon).", "r²SCAN+rVV10 single point of a slab in our DFT code, 5 runs (60 to 180 atoms): 21 to 360 s each on 16 vCPUs (AMD EPYC).", "r²SCAN+rVV10 single point of the table's slab in our DFT code (120 atoms): 126 s on 16 vCPUs (Intel Xeon).", "HSE06 band edges of Au₂O₃, at listed points and over the zone, in our DFT code (10 atoms): 18 s on 16 vCPUs (AMD EPYC).", "HSE06 band edges of AlInP₂, at listed points and over the zone, in our DFT code (4 atoms): 9 s on 16 vCPUs (AMD EPYC)."]}